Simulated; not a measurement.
{"material": "amorphous Si₇₃Sc₂₀La₇ oxynitride with 23% N", "family": "silicate, aluminate and oxynitride glasses", "design": {"Al": 0, "Mg": 0, "Sr": 0, "La": 7, "Y": 0, "Sc": 20, "Ta": 0, "Ti": 0, "nitrogen": 23}, "nominal_atomic_percent": {"Si": 27.31, "Sc": 7.48, "La": 2.62, "O": 48.19, "N": 14.39}, "method": "One small cell of this glass, which a learned potential quenched from the melt. r²SCAN in the DFT code relaxed the atoms without spin, in a cell whose volume the potential had set, and HSE06 was run on the result. A gap lies between a cell's highest filled and lowest empty levels at Γ, so tail and defect states count. The formation energy is from the elements' crystals and O₂ and N₂ molecules, with no correction. The quench is many orders of magnitude faster than any real melt's, and the glass has no hydrogen or pores, so a deposited film may be denser or lighter. This composition may crystallise, unmix or lose nitrogen when it is really melted.", "check_against_measurements": "None of these values has been checked against measurements.", "atoms_in_the_cell": {"La": 2, "N": 12, "O": 40, "Sc": 6, "Si": 23}, "shows_crystalline_order": false, "formation_energy_ev_per_atom": -2.643, "r2scan_gap_ev": 3.456, "hse06_gap_ev": 4.651, "relaxation": {"converged": true, "steps": 8, "energy_change_ev": -0.1, "largest_force_left_ev_per_angstrom": 0.037}, "structure_from_the_learned_potential": {"cubic_cell_side_angstrom": 10.333, "positions_angstrom": {"La": [[1.286, 2.982, 8.519], [5.971, 3.07, 4.191]], "N": [[7.736, 9.449, 2.081], [9.179, 8.22, 8.76], [5.116, 0.987, 8.362], [8.774, 3.168, 4.159], [4.919, 6.076, 1.604], [7.185, 7.199, 0.186], [9.774, 7.821, 1.07], [4.478, 10.296, 5.761], [9.463, 2.672, 6.859], [3.837, 4.344, 4.75], [1.844, 6.382, 1.711], [9.943, 7.157, 3.737]], "O": [[7.048, 6.709, 7.889], [3.602, 6.959, 9.722], [3.077, 8.431, 7.358], [6.76, 9.278, 8.796], [1.704, 5.857, 4.816], [2.63, 0.653, 7.543], [9.563, 5.217, 5.471], [5.603, 0.443, 3.194], [0.325, 10.255, 0.022], [5.065, 5.285, 7.016], [6.164, 8.448, 4.446], [7.737, 1.439, 8.554], [10.065, 4.891, 1.935], [1.101, 3.369, 5.18], [2.758, 4.111, 7.392], [1.33, 8.857, 2.67], [1.333, 8.07, 9.33], [3.555, 9.534, 9.655], [2.748, 1.661, 9.916], [7.535, 7.049, 2.754], [7.394, 4.687, 1.456], [5.917, 5.011, 9.583], [6.66, 5.164, 4.227], [6.778, 1.237, 5.987], [8.419, 8.823, 6.133], [3.813, 8.879, 3.545], [1.964, 9.702, 5.145], [9.099, 3.533, 9.359], [1.997, 3.877, 2.83], [4.792, 2.698, 6.372], [0.837, 3.23, 0.559], [10.322, 10.08, 7.176], [7.189, 3.983, 7.556], [8.943, 0.413, 4.293], [0.292, 7.415, 6.481], [7.476, 1.824, 2.404], [2.766, 4.639, 0.376], [2.455, 0.78, 2.813], [9.932, 1.737, 2.11], [6.22, 0.71, 0.436]], "Sc": [[5.538, 6.598, 3.543], [8.744, 0.663, 6.333], [8.257, 8.696, 4.092], [9.089, 3.422, 0.998], [1.363, 1.222, 1.19], [8.567, 5.341, 3.361]], "Si": [[8.081, 7.936, 1.438], [6.339, 5.721, 0.667], [5.074, 9.628, 4.286], [1.412, 4.61, 1.47], [6.512, 0.491, 9.18], [10.317, 8.705, 10.001], [8.321, 2.956, 8.082], [2.205, 4.342, 4.363], [2.946, 9.791, 6.436], [9.705, 8.589, 7.158], [6.736, 0.4, 1.949], [8.901, 1.707, 3.327], [0.61, 7.438, 2.297], [2.887, 8.199, 8.991], [6.3, 5.27, 8.033], [7.527, 7.836, 8.969], [4.022, 4.183, 6.426], [2.366, 9.7, 3.539], [3.361, 6.116, 0.808], [3.541, 0.662, 8.957], [5.312, 1.179, 6.671], [9.822, 3.557, 5.446], [0.267, 6.501, 5.153]]}}, "structure_relaxed_by_dft": {"cubic_cell_side_angstrom": 10.333, "positions_angstrom": {"La": [[1.289, 3.043, 8.557], [5.981, 3.069, 4.153]], "N": [[7.737, 9.444, 2.061], [9.161, 8.244, 8.765], [5.106, 0.983, 8.342], [8.77, 3.138, 4.163], [4.924, 6.046, 1.624], [7.177, 7.189, 0.19], [9.765, 7.81, 1.084], [4.449, 10.316, 5.724], [9.492, 2.669, 6.866], [3.864, 4.417, 4.755], [1.858, 6.399, 1.72], [9.936, 7.171, 3.762]], "O": [[7.037, 6.718, 7.894], [3.637, 6.991, 9.738], [3.049, 8.448, 7.361], [6.75, 9.283, 8.825], [1.707, 5.877, 4.799], [2.633, 0.677, 7.526], [9.575, 5.201, 5.445], [5.564, 0.418, 3.15], [0.362, 10.212, 0.029], [5.066, 5.275, 7.052], [6.134, 8.443, 4.421], [7.745, 1.431, 8.531], [10.095, 4.882, 1.982], [1.112, 3.385, 5.157], [2.754, 4.116, 7.37], [1.298, 8.875, 2.658], [1.326, 8.008, 9.342], [3.488, 9.558, 9.664], [2.746, 1.686, 9.908], [7.555, 7.045, 2.762], [7.424, 4.683, 1.465], [5.948, 4.993, 9.601], [6.67, 5.171, 4.22], [6.771, 1.209, 5.961], [8.421, 8.825, 6.132], [3.776, 8.86, 3.56], [1.931, 9.697, 5.149], [9.103, 3.522, 9.365], [2.063, 3.912, 2.825], [4.805, 2.707, 6.344], [0.842, 3.261, 0.576], [10.313, 10.064, 7.176], [7.215, 3.996, 7.56], [8.963, 0.38, 4.287], [0.28, 7.391, 6.509], [7.465, 1.798, 2.427], [2.765, 4.669, 0.357], [2.444, 0.778, 2.816], [9.928, 1.734, 2.099], [6.23, 0.742, 0.426]], "Sc": [[5.499, 6.565, 3.567], [8.767, 0.651, 6.328], [8.235, 8.68, 4.1], [9.132, 3.428, 1.011], [1.36, 1.195, 1.186], [8.574, 5.347, 3.351]], "Si": [[8.072, 7.925, 1.434], [6.356, 5.706, 0.687], [5.044, 9.623, 4.258], [1.443, 4.633, 1.486], [6.507, 0.505, 9.17], [10.321, 8.67, 10.007], [8.335, 2.955, 8.08], [2.223, 4.368, 4.363], [2.929, 9.803, 6.426], [9.694, 8.577, 7.161], [6.729, 0.386, 1.937], [8.902, 1.687, 3.321], [0.601, 7.439, 2.31], [2.877, 8.203, 8.995], [6.316, 5.269, 8.051], [7.515, 7.834, 8.983], [4.029, 4.192, 6.426], [2.336, 9.695, 3.542], [3.371, 6.132, 0.806], [3.521, 0.673, 8.946], [5.305, 1.18, 6.642], [9.833, 3.543, 5.437], [0.272, 6.495, 5.166]]}}, "run_times": ["a learned potential's quench at 7 K/ps in LAMMPS, 4 melts to a run, 4 runs (398 to 401 atoms): 4,602 to 4,833 s each on 4 vCPUs (AMD EPYC).", "a learned potential's quench of 6 small cells in LAMMPS (80 atoms): 231 s on 4 vCPUs (AMD EPYC).", "r²SCAN relaxation, 6 runs (80 to 83 atoms): 32 to 89 s each on 16 vCPUs (AMD EPYC, Intel Xeon).", "r²SCAN single point, 6 runs (80 to 83 atoms): 6 to 21 s each on 16 vCPUs (AMD EPYC, Intel Xeon).", "HSE06 single point, 6 runs (80 to 83 atoms): 13 to 27 s each on 16 vCPUs (AMD EPYC, Intel Xeon)."]}